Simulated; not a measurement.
{"formula": "LaMg2Ge", "space_group": "P4/mmm", "property": "orbital make-up of the electronic states", "method": {"name": "r²SCAN, with Löwdin's projections of the states", "program": "our DFT code", "known_error": "In our tests on 61 crystals, our DFT code and VASP agreed within 0.05 eV on a centre and 1 point on a share nine times in ten, but another choice of orbitals often changes a share by 10 to 60% of itself, and typically moves a centre by 0.1 eV, or by 0.3 for an early metal's d and 0.7 for a metal's p."}, "notes": ["Our DFT code projects the states on free atoms' orbitals, made orthogonal by Löwdin's method, and our own script averages over energy, so counts and shares are approximate.", "A shell's centre is the mean energy of the middle 80% of its filled states, over all its element's atoms, and its marks are the means around their 10% and 90% points. Its count includes its share of the bonds, so a formally empty shell has one too.", "Energies are from the Fermi level, and states are counted down to −12 eV, or −17 for La 5d, Ge 4s and Ge 4p. A shell may have gaps between its marks, so its centre is a mean and needn't be a level. Weight in a distant band can pull a mark far out, and the centre too.", "Densities of states are of both spins, and are converged to about 5%, except beside narrow peaks and in dips. Those at the Fermi level are averaged over about 0.1 eV, so beside a steep edge they take in its tail.", "The rest of the states lies in shells that aren't named, such as most elements' outer s, or in no orbital, as between the atoms. Most metals' empty p shells aren't projected on, so their neighbours' counts and shares take in part of that weight.", "The d shell of La is wide enough to take in part of the neighbours' states, so its weight in the filled states and at the Fermi level can be too high.", "The f shell of La is empty in the free atom, so its count is mixed in from other states, and its weight in the filled states and at the Fermi level depends much on the projection."], "values": {"filled_shells": {"La 5d": {"electrons_per_atom": 2.9, "centre_eV": -1.83, "lower_mark_eV": -5.3, "upper_mark_eV": -0.4}, "La 4f": {"electrons_per_atom": 0.1, "centre_eV": -1.13, "lower_mark_eV": -3.7, "upper_mark_eV": -0.2}, "Ge 4s": {"electrons_per_atom": 1.5, "centre_eV": -8.09, "lower_mark_eV": -8.5, "upper_mark_eV": -5.9}, "Ge 4p": {"electrons_per_atom": 3.3, "centre_eV": -2.02, "lower_mark_eV": -4.1, "upper_mark_eV": -0.9}}, "states_at_the_fermi_level_per_eV_per_atom": 0.41, "mean_states_per_eV_per_atom_in_ranges_from_the_fermi_level": {"−1.5 to 0 eV": 0.56, "−0.3 to 0 eV": 0.39, "0 to 0.3 eV": 0.52, "0 to 1.5 eV": 0.55}, "shares_at_the_fermi_level_percent": {"La 5d": 50, "Ge 4p": 14, "La 4f": 6, "Ge 4s": 1, "the rest": 30}, "states_at_the_fermi_level_per_eV_per_atom_of_its_element": {"La 5d": 0.81, "La 4f": 0.09, "Ge 4s": 0.021, "Ge 4p": 0.23}}, "structure": {"cell": {"a": 4.481, "c": 4.943}, "sites": [["La", "1a", 0, 0, 0], ["Mg", "2e", 0, 0.5, 0.5], ["Ge", "1c", 0.5, 0.5, 0]], "relaxed_in": "r²SCAN", "starting_structure": "a guess, made by putting other elements into a known structure and scaling its cell"}, "ground_state": {"method": "r²SCAN", "program": "our DFT code", "energy_above_hull_meV_per_atom": 184, "magnetic_order": "none"}, "notes_on_the_results": {"notes": ["Within 1.5 eV of the Fermi level the density of states, per eV and atom and averaged over about 0.1 eV, is highest (1.15) at −1.40 eV. It stays above half of that from −1.93 to −1.02 eV, which reaches beyond those 1.5 eV. Within 1.5 eV of the Fermi level it is lowest (0.35) at −0.50 eV."]}, "run_times": {"this_property": ["Our DFT code, r²SCAN single point with density of states (4 atoms, 448 k-points, 2,925-point k-mesh for the density of states): 18 s on 4 vCPUs (AMD EPYC)."]}}